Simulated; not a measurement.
{"material": "R-3c InBO₃(10-11) on Pnma SrCaSn(100)", "family": "junctions of semiconductors and insulators", "design": {"substrate": "SrCaSn", "film": "InBO3", "fit": 1}, "method": "One abrupt interface between two stoichiometric slabs in vacuum, at 0 K, with the film strained to the substrate. Indices are on the axes of each space group's standard setting. Each crystal was relaxed beforehand in r²SCAN+rVV10 in VASP. The learned potential PET-MAD ranked its faces and endings, and with D3 chose the arrangement, and but for magnetic metals and some other magnets set the film's thinning and inner displacements and each slab's far face, which DFT holds as they are. r²SCAN+rVV10 in our DFT code (PAW, 480 eV, dipole correction) relaxed up to 6 Å on each side of the interface, and the same atoms of each slab alone, for up to three pairs of endings. The values are those of the pair with the highest work of separation less the cost of its two cuts, which is the potential's less what the bare slabs gain in DFT. Band edges are those of the unstrained bulk crystals in HSE06, plus any spin–orbit shift from r²SCAN in VASP, lined up by the atoms' potentials in each slab's middle, and followed to the interface along any field there.", "check_against_measurements": {"summary": "The valence offsets were compared with published measurements on 103 pairs, whatever face was measured, and the conduction offsets on 40, many of them derived from measured gaps. They were 0.91 and 0.93 eV off (root mean square). Half of the valence offsets were within 0.38 eV, but 19 missed by over 1 eV, and the worst by 3.9 eV. Sorted afterwards, those with a face that is said to be made neutral by a partly filled plane, or with a warning of a field, did no better than predicting no change, and those with a gap of over 6 eV were about 1.2 eV off. The work and the dipole are unchecked. About a fifth of the library was added after this comparison: most of its magnets, ordered alloys and semimetals, every crystal of over 24 atoms, and those with Pr, Nd or a noble gas.", "properties": {"valence offset": {"bar": "missed, with a mean error in a change of 0.92 eV, against a bar of 0.35 and 1.76 for predicting no change", "least_change_taken_as_resolved": "0.95 eV"}, "conduction offset": {"bar": "missed, with a mean error in a change of 0.70 eV, against a bar of 0.35 and 1.42 for predicting no change", "least_change_taken_as_resolved": "0.95 eV"}}}, "known_limit": "Our DFT code often warns that a k-mesh, which is shifted off Γ, lacks the crystal's symmetry. For 107 bulk crystals with that warning, the HSE06 gaps were within 0.1 eV of VASP's. Its effect on the slabs is untested.", "warnings": ["Nothing tests how far the two crystals would react in time, or whether this interface could be grown. Other faces, endings or oxygen contents can give very different values."], "caution": "Some of these results are doubtful; see the notes after them.", "substrate": {"formula": "SrCaSn", "space_group": "Pnma", "lattice_lengths_A": [8.417, 5.141, 9.607], "face": "(100)", "cells_in_the_ending": 1, "outer_planes_before_relaxing": "Sr, Ca at 1.1 Å, Sn₂ at 1.9 Å, Ca at 2.8 Å", "on_the_relaxed_bare_face": "each element's outermost atom lies at a depth of 0.0 Å for Sr, 0.6 Å for Ca and 1.3 Å for Sn", "hse06_gap_eV": 0.62, "r2scan_rvv10_gap_without_spin_orbit_coupling_eV": 0.57, "spin_orbit_coupling_included": true, "bare_ionisation_energy_eV": 2.39, "bare_electron_affinity_eV": 1.77}, "film": {"formula": "InBO3", "space_group": "R-3c", "lattice_lengths_A": [4.84, 4.84, 15.442], "face": "(10-11)", "cells_in_the_ending": 2, "outer_planes_before_relaxing": "InO₂, B₂O₂ at 1.2 Å, In₂O₄ at 2.2 Å", "on_the_relaxed_bare_face": "each element's outermost atom lies at a depth of 0.0 Å for O, 0.4 Å for In and 1.1 Å for B", "note": "The lattice lengths are the unstrained crystal's, and the bare levels the strained film's.", "hse06_gap_eV": 4.76, "r2scan_rvv10_gap_without_spin_orbit_coupling_eV": 3.6, "spin_orbit_coupling_included": true, "bare_ionisation_energy_eV": 7.94, "bare_electron_affinity_eV": 3.18}, "fit": "4 cells of InBO₃(10-11) on 2 of SrCaSn(100), with [1-210] along [001], in 98.8 Å² and 252 atoms; the film is strained by −0.8% and −3.6% in the plane and +1.7% along its normal", "values": {"valence_offset_eV": -3.98, "conduction_offset_eV": 0.16, "work_of_separation_J_per_m2": 1.8, "shortest_distance_across_A": 2.37, "interface_dipole_eV": 1.57, "alignment": "straddling (type I), with the lower conduction edge in SrCaSn and the higher valence edge in SrCaSn"}, "standard_errors": {}, "definitions": {"valence_offset_eV": "The film's valence edge less the substrate's.", "conduction_offset_eV": "The film's conduction edge less the substrate's.", "work_of_separation_J_per_m2": "The energy to part the interface into two relaxed slabs, with the film still strained.", "shortest_distance_across_A": "The shortest distance between an atom of the substrate and one of the film.", "interface_dipole_eV": "How far joining raises the film's levels against the substrate's, from where a common vacuum level puts them."}, "search": ["the learned potential PET-MAD, with D3's dispersion, relaxed 32 placings, and has a work of separation of 1.98 J/m² for this one", "SrCaSn ends, before relaxing and in one cell of its face, in Sr, Ca at 1.1 Å, Sn₂ at 1.9 Å, Ca at 2.8 Å", "InBO₃(10-11) is made neutral by a partly filled outer plane, and ends, before relaxing and in 2 cells of its face, in InO₂, B₂O₂ at 1.2 Å, In₂O₄ at 2.2 Å"], "other_endings": [], "bonding": "shortest distance across 2.37 Å (O–Ca, the film's atom first); contacts within 1.17 times their covalent radii and 0.7 Å of both atoms' shortest: O–Ca 6.1 per nm² at 2.37–2.80 Å, O–Sr 7.1 per nm² at 2.39–2.81 Å, B–Ca 2.0 per nm² at 2.68–2.83 Å, B–Sr 2.0 per nm² at 2.82–3.04 Å, In–Sn 2.0 per nm² at 2.83–2.88 Å, In–Ca 1.0 per nm² at 3.09 Å", "structure": {"cell_A": [[0.0, 9.607, 0.0], [-10.282, 0.0, 0.0], [0.0, 0.0, 57.6]], "symbols": "Sr Ca Sn Sn Ca Sr Sr Ca Sn Sn Ca Sr Sr Ca Sn Sn Ca Sr Sr Ca Sn Sn Ca Sr Sr Ca Sn Sn Ca Sr Sr Ca Sn Sn Ca Sr Sr Ca Sn Sn Ca Sr Sr Ca Sn Sn Ca Sr Sr Ca Sn Sn Ca Sr Sr Ca Sn Sn Ca Sr Sr Ca Sn Sn Ca Sr Sr Ca Sn Sn Ca Sr O O In B O B O O O In In O O B O B O O O In In O O B O B O O O In In O O B O B O O O In In O O B O B O O O In In O O B O B O O O In In O O B O B O O O In In O O B O B O O O In In O O B O B O In O O O O In B O B O O O In In O O B O B O O O In In O O B O B O O O In In O O B O B O O O In In O O B O B O O O In In O O B O B O O O In In O O B O B O O O In In O O B O B O O O In In O O B O B O In O O", "substrate_atoms": 72, "positions_from_the_learned_potential_A": [[-3.86, 7.88, 6.72], [-3.86, 3.96, 7.35], [-1.28, 5.95, 7.97], [-3.86, 1.1, 8.56], [-1.28, 9.06, 9.21], [-1.28, 3.09, 10.18], [-3.85, 6.58, 10.61], [-3.86, 0.69, 11.72], [-1.29, 8.55, 12.42], [-3.86, 3.75, 12.65], [-1.29, 5.48, 13.38], [-1.29, 1.75, 14.46], [-3.86, 7.86, 14.82], [-3.86, 4.12, 15.89], [-1.29, 5.86, 16.63], [-3.86, 1.05, 16.86], [-1.29, 8.93, 17.59], [-1.29, 3.05, 18.67], [-3.86, 6.56, 19.03], [-3.86, 0.68, 20.1], [-1.29, 8.55, 20.83], [-3.86, 3.75, 21.07], [-1.29, 5.48, 21.8], [-1.29, 1.75, 22.87], [-3.86, 7.86, 23.24], [-3.86, 4.12, 24.31], [-1.29, 5.86, 25.04], [-3.86, 1.05, 25.28], [-1.28, 8.91, 25.92], [-1.33, 3.02, 27.07], [-4.0, 6.37, 27.61], [-3.9, 0.39, 28.47], [-1.33, 8.06, 28.89], [-3.99, 3.49, 29.47], [-1.31, 5.14, 30.54], [-1.22, 1.31, 31.14], [-9.0, 7.88, 6.72], [-9.0, 3.96, 7.35], [-6.43, 5.95, 7.97], [-9.0, 1.1, 8.56], [-6.42, 9.06, 9.21], [-6.43, 3.09, 10.18], [-8.99, 6.58, 10.61], [-9.0, 0.69, 11.72], [-6.43, 8.55, 12.42], [-9.0, 3.75, 12.65], [-6.43, 5.48, 13.38], [-6.43, 1.75, 14.46], [-9.0, 7.86, 14.82], [-9.0, 4.12, 15.89], [-6.43, 5.86, 16.63], [-9.0, 1.05, 16.86], [-6.43, 8.93, 17.59], [-6.43, 3.05, 18.67], [-9.0, 6.56, 19.03], [-9.0, 0.68, 20.1], [-6.43, 8.55, 20.83], [-9.0, 3.75, 21.07], [-6.43, 5.48, 21.8], [-6.43, 1.75, 22.87], [-9.0, 7.86, 23.24], [-9.0, 4.12, 24.31], [-6.43, 5.86, 25.04], [-9.0, 1.05, 25.28], [-6.44, 8.92, 25.9], [-6.55, 2.96, 27.24], [-8.99, 6.35, 27.52], [-9.03, 0.47, 28.56], [-6.54, 8.28, 28.88], [-9.23, 3.55, 29.25], [-7.2, 3.31, 31.61], [-8.8, 7.06, 31.8], [-5.2, 3.9, 50.88], [-7.88, 5.95, 50.42], [-6.11, 2.15, 50.44], [-4.56, 4.48, 49.82], [-4.41, 5.87, 49.87], [-8.79, 2.02, 49.74], [-8.96, 3.28, 50.13], [-6.72, 2.93, 48.59], [-1.76, 5.23, 48.83], [-2.93, 2.07, 48.6], [-8.18, 4.51, 48.67], [-4.15, 3.8, 48.69], [-9.32, 6.25, 48.59], [-6.47, 2.12, 47.53], [-6.48, 5.56, 47.69], [-1.41, 4.56, 47.72], [-1.35, 3.18, 47.74], [-3.74, 6.2, 46.74], [-8.84, 3.79, 46.75], [-4.97, 4.48, 46.63], [-10.14, 2.1, 46.67], [-6.13, 2.73, 46.37], [-1.08, 5.18, 46.51], [-3.42, 2.08, 45.58], [-3.4, 3.45, 45.63], [-8.56, 4.49, 45.59], [-8.55, 5.86, 45.63], [-5.75, 5.17, 44.7], [-0.61, 2.77, 44.7], [-1.86, 4.49, 44.57], [-7.0, 2.09, 44.57], [-3.12, 6.21, 44.43], [-8.26, 3.81, 44.43], [-5.45, 4.5, 43.54], [-5.44, 3.13, 43.55], [-0.31, 2.1, 43.54], [-0.3, 5.53, 43.55], [-2.64, 3.82, 42.64], [-7.78, 6.22, 42.64], [-3.9, 2.09, 42.51], [-9.04, 4.49, 42.51], [-5.17, 5.17, 42.37], [-0.03, 2.77, 42.37], [-2.35, 4.49, 41.48], [-2.37, 5.86, 41.47], [-7.5, 2.08, 41.48], [-7.51, 3.45, 41.47], [-4.69, 2.77, 40.59], [-9.84, 5.17, 40.59], [-0.8, 2.09, 40.45], [-5.95, 4.49, 40.45], [-2.06, 3.81, 40.31], [-7.2, 6.21, 40.31], [-4.4, 2.1, 39.43], [-4.38, 5.53, 39.43], [-9.54, 4.5, 39.43], [-9.52, 3.13, 39.43], [-1.58, 6.22, 38.53], [-6.72, 3.82, 38.53], [-2.85, 4.49, 38.4], [-7.99, 2.09, 38.4], [-4.12, 2.77, 38.26], [-9.26, 5.17, 38.26], [-1.25, 2.1, 37.41], [-1.32, 3.47, 37.34], [-6.39, 4.49, 37.4], [-6.44, 5.86, 37.31], [-3.57, 5.21, 36.41], [-8.68, 2.81, 36.33], [-10.0, 4.47, 36.38], [-4.8, 2.04, 36.4], [-0.98, 6.2, 36.22], [-6.0, 3.79, 36.29], [-3.37, 4.53, 35.23], [-3.37, 3.16, 35.2], [-8.41, 2.15, 35.14], [-8.59, 5.56, 35.21], [-0.63, 3.92, 34.46], [-5.74, 6.27, 34.48], [-1.71, 2.05, 34.48], [-6.89, 4.48, 34.55], [-3.16, 5.24, 34.04], [-8.04, 2.83, 33.99], [-0.93, 4.4, 33.23], [-0.67, 5.71, 32.81], [-5.72, 1.9, 33.38], [-5.43, 3.25, 33.26], [-3.85, 4.23, 32.2], [-1.62, 3.56, 32.35], [-6.82, 5.62, 32.5], [-5.2, 8.71, 50.88], [-7.88, 1.15, 50.42], [-6.11, 6.95, 50.44], [-4.56, 9.28, 49.82], [-4.41, 1.07, 49.87], [-8.79, 6.82, 49.74], [-8.96, 8.09, 50.13], [-6.72, 7.74, 48.59], [-1.76, 0.42, 48.83], [-2.93, 6.87, 48.6], [-8.18, 9.31, 48.67], [-4.15, 8.6, 48.69], [-9.32, 1.45, 48.59], [-6.47, 6.92, 47.53], [-6.48, 0.76, 47.69], [-1.41, 9.37, 47.72], [-1.35, 7.98, 47.74], [-3.74, 1.4, 46.74], [-8.84, 8.59, 46.75], [-4.97, 9.28, 46.63], [-10.14, 6.9, 46.67], [-6.13, 7.54, 46.37], [-1.08, 0.38, 46.51], [-3.42, 6.88, 45.58], [-3.4, 8.25, 45.63], [-8.56, 9.29, 45.59], [-8.55, 1.05, 45.63], [-5.75, 0.37, 44.7], [-0.61, 7.58, 44.7], [-1.86, 9.3, 44.57], [-7.0, 6.9, 44.57], [-3.12, 1.41, 44.43], [-8.26, 8.62, 44.43], [-5.45, 9.31, 43.54], [-5.44, 7.93, 43.55], [-0.31, 6.9, 43.54], [-0.3, 0.73, 43.55], [-2.64, 8.62, 42.64], [-7.78, 1.41, 42.64], [-3.9, 6.9, 42.51], [-9.04, 9.3, 42.51], [-5.17, 0.37, 42.37], [-0.03, 7.58, 42.37], [-2.35, 9.29, 41.48], [-2.37, 1.05, 41.47], [-7.5, 6.89, 41.48], [-7.51, 8.26, 41.47], [-4.69, 7.58, 40.59], [-9.84, 0.37, 40.59], [-0.8, 6.9, 40.45], [-5.95, 9.3, 40.45], [-2.06, 8.62, 40.31], [-7.2, 1.41, 40.31], [-4.4, 6.9, 39.43], [-4.38, 0.73, 39.43], [-9.54, 9.31, 39.43], [-9.52, 7.93, 39.43], [-1.58, 1.41, 38.53], [-6.72, 8.62, 38.53], [-2.85, 9.3, 38.4], [-7.99, 6.9, 38.4], [-4.12, 7.58, 38.26], [-9.26, 0.37, 38.26], [-1.29, 6.9, 37.38], [-1.32, 8.26, 37.31], [-6.44, 9.29, 37.39], [-6.47, 1.04, 37.31], [-3.52, 0.36, 36.37], [-8.75, 7.57, 36.46], [-9.97, 9.3, 36.35], [-4.82, 6.93, 36.35], [-0.88, 1.43, 36.27], [-6.12, 8.59, 36.24], [-3.29, 9.36, 35.13], [-3.39, 7.96, 35.07], [-8.54, 6.93, 35.27], [-8.48, 0.77, 35.16], [-0.54, 8.6, 34.43], [-5.61, 1.26, 34.56], [-1.73, 6.88, 34.36], [-6.91, 9.2, 34.4], [-2.98, 0.45, 34.02], [-8.28, 7.63, 34.13], [-0.33, 9.33, 33.25], [-0.31, 1.1, 33.29], [-6.16, 6.62, 33.22], [-6.08, 7.95, 32.78], [-5.09, 9.22, 31.3], [-0.2, 8.73, 32.04], [-6.24, 1.24, 32.3]], "relaxed_positions_A": [[-3.86, 7.88, 6.72], [-3.86, 3.96, 7.35], [-1.28, 5.95, 7.97], [-3.86, 1.1, 8.56], [-1.28, 9.06, 9.21], [-1.28, 3.09, 10.18], [-3.85, 6.58, 10.61], [-3.86, 0.69, 11.72], [-1.29, 8.55, 12.42], [-3.86, 3.75, 12.65], [-1.29, 5.48, 13.38], [-1.29, 1.75, 14.46], [-3.86, 7.86, 14.82], [-3.86, 4.12, 15.89], [-1.29, 5.86, 16.63], [-3.86, 1.05, 16.86], [-1.29, 8.93, 17.59], [-1.29, 3.05, 18.67], [-3.86, 6.56, 19.03], [-3.86, 0.68, 20.1], [-1.29, 8.55, 20.83], [-3.86, 3.75, 21.07], [-1.29, 5.48, 21.8], [-1.29, 1.75, 22.87], [-3.86, 7.86, 23.24], [-3.86, 4.12, 24.31], [-1.29, 5.86, 25.04], [-3.86, 1.05, 25.28], [-1.3, 8.89, 25.96], [-1.29, 3.01, 27.05], [-4.05, 6.35, 27.59], [-3.91, 0.42, 28.47], [-1.42, 8.08, 29.0], [-3.96, 3.48, 29.45], [-1.29, 5.16, 30.52], [-1.18, 1.34, 31.11], [-9.0, 7.88, 6.72], [-9.0, 3.96, 7.35], [-6.43, 5.95, 7.97], [-9.0, 1.1, 8.56], [-6.42, 9.06, 9.21], [-6.43, 3.09, 10.18], [-8.99, 6.58, 10.61], [-9.0, 0.69, 11.72], [-6.43, 8.55, 12.42], [-9.0, 3.75, 12.65], [-6.43, 5.48, 13.38], [-6.43, 1.75, 14.46], [-9.0, 7.86, 14.82], [-9.0, 4.12, 15.89], [-6.43, 5.86, 16.63], [-9.0, 1.05, 16.86], [-6.43, 8.93, 17.59], [-6.43, 3.05, 18.67], [-9.0, 6.56, 19.03], [-9.0, 0.68, 20.1], [-6.43, 8.55, 20.83], [-9.0, 3.75, 21.07], [-6.43, 5.48, 21.8], [-6.43, 1.75, 22.87], [-9.0, 7.86, 23.24], [-9.0, 4.12, 24.31], [-6.43, 5.86, 25.04], [-9.0, 1.05, 25.28], [-6.44, 8.9, 25.93], [-6.58, 2.98, 27.2], [-8.95, 6.35, 27.59], [-9.03, 0.49, 28.55], [-6.52, 8.34, 28.99], [-9.23, 3.54, 29.33], [-7.03, 3.1, 31.44], [-8.69, 7.05, 31.73], [-5.14, 3.93, 50.86], [-7.82, 5.98, 50.4], [-6.05, 2.17, 50.42], [-4.51, 4.5, 49.8], [-4.35, 5.89, 49.85], [-8.74, 2.05, 49.72], [-8.9, 3.31, 50.11], [-6.66, 2.96, 48.57], [-1.7, 5.25, 48.81], [-2.87, 2.09, 48.58], [-8.12, 4.53, 48.65], [-4.1, 3.83, 48.67], [-9.26, 6.28, 48.57], [-6.41, 2.14, 47.51], [-6.42, 5.59, 47.67], [-1.35, 4.59, 47.7], [-1.29, 3.2, 47.72], [-3.68, 6.23, 46.72], [-8.78, 3.81, 46.72], [-4.91, 4.51, 46.61], [-10.09, 2.12, 46.65], [-6.07, 2.76, 46.34], [-1.02, 5.2, 46.49], [-3.36, 2.1, 45.56], [-3.34, 3.47, 45.61], [-8.5, 4.51, 45.57], [-8.5, 5.88, 45.61], [-5.69, 5.2, 44.68], [-0.55, 2.8, 44.68], [-1.8, 4.52, 44.55], [-6.95, 2.12, 44.55], [-3.06, 6.24, 44.41], [-8.2, 3.84, 44.41], [-5.4, 4.53, 43.52], [-5.38, 3.16, 43.52], [-0.26, 2.13, 43.52], [-0.24, 5.56, 43.52], [-2.58, 3.84, 42.62], [-7.72, 6.24, 42.62], [-3.85, 2.12, 42.49], [-8.99, 4.52, 42.49], [-5.12, 5.2, 42.35], [0.02, 2.8, 42.35], [-2.3, 4.51, 41.46], [-2.31, 5.88, 41.45], [-7.44, 2.11, 41.46], [-7.45, 3.48, 41.45], [-4.64, 2.8, 40.57], [-9.78, 5.2, 40.57], [-0.75, 2.12, 40.43], [-5.89, 4.52, 40.43], [-2.0, 3.84, 40.29], [-7.14, 6.24, 40.29], [-4.34, 2.13, 39.41], [-4.33, 5.56, 39.41], [-9.48, 4.53, 39.41], [-9.47, 3.16, 39.41], [-1.52, 6.24, 38.51], [-6.66, 3.84, 38.51], [-2.79, 4.52, 38.38], [-7.93, 2.12, 38.38], [-4.06, 2.8, 38.24], [-9.2, 5.2, 38.24], [-1.19, 2.12, 37.38], [-1.23, 3.49, 37.36], [-6.33, 4.52, 37.37], [-6.36, 5.89, 37.34], [-3.53, 5.24, 36.44], [-8.65, 2.8, 36.38], [-9.94, 4.51, 36.32], [-4.75, 2.08, 36.37], [-0.94, 6.23, 36.19], [-5.98, 3.83, 36.24], [-3.31, 4.57, 35.26], [-3.3, 3.2, 35.24], [-8.36, 2.14, 35.18], [-8.48, 5.58, 35.23], [-0.55, 3.94, 34.45], [-5.66, 6.23, 34.49], [-1.67, 2.1, 34.42], [-6.85, 4.47, 34.44], [-3.1, 5.27, 34.08], [-8.01, 2.81, 34.05], [-0.88, 4.41, 33.22], [-0.64, 5.72, 32.79], [-5.67, 1.86, 33.39], [-5.41, 3.21, 33.2], [-3.83, 4.29, 32.17], [-1.6, 3.54, 32.39], [-6.73, 5.61, 32.51], [-5.14, 8.73, 50.86], [-7.82, 1.17, 50.4], [-6.05, 6.97, 50.42], [-4.51, 9.31, 49.8], [-4.35, 1.09, 49.85], [-8.74, 6.85, 49.72], [-8.9, 8.11, 50.11], [-6.66, 7.76, 48.57], [-1.7, 0.45, 48.81], [-2.87, 6.9, 48.58], [-8.12, 9.33, 48.65], [-4.1, 8.63, 48.67], [-9.26, 1.47, 48.57], [-6.41, 6.95, 47.51], [-6.42, 0.78, 47.67], [-1.35, 9.39, 47.7], [-1.29, 8.0, 47.72], [-3.68, 1.42, 46.72], [-8.78, 8.62, 46.72], [-4.91, 9.31, 46.61], [-10.09, 6.92, 46.65], [-6.07, 7.56, 46.34], [-1.02, 0.4, 46.49], [-3.36, 6.91, 45.56], [-3.34, 8.28, 45.61], [-8.5, 9.31, 45.57], [-8.5, 1.08, 45.61], [-5.69, 0.39, 44.68], [-0.55, 7.6, 44.68], [-1.8, 9.32, 44.55], [-6.95, 6.92, 44.55], [-3.06, 1.43, 44.41], [-8.2, 8.64, 44.41], [-5.4, 9.33, 43.52], [-5.38, 7.96, 43.52], [-0.26, 6.93, 43.52], [-0.24, 0.75, 43.52], [-2.58, 8.64, 42.62], [-7.72, 1.44, 42.62], [-3.85, 6.92, 42.49], [-8.99, 9.32, 42.49], [-5.12, 0.39, 42.35], [0.02, 7.6, 42.35], [-2.3, 9.31, 41.46], [-2.31, 1.08, 41.45], [-7.44, 6.91, 41.46], [-7.45, 8.28, 41.45], [-4.64, 7.6, 40.57], [-9.78, 0.39, 40.57], [-0.75, 6.92, 40.43], [-5.89, 9.32, 40.43], [-2.0, 8.64, 40.29], [-7.14, 1.43, 40.29], [-4.34, 6.93, 39.41], [-4.33, 0.75, 39.41], [-9.48, 9.33, 39.41], [-9.47, 7.96, 39.41], [-1.52, 1.44, 38.51], [-6.66, 8.64, 38.51], [-2.79, 9.32, 38.38], [-7.93, 6.92, 38.38], [-4.06, 7.6, 38.24], [-9.2, 0.39, 38.24], [-1.23, 6.92, 37.35], [-1.23, 8.29, 37.33], [-6.37, 9.32, 37.35], [-6.37, 1.08, 37.37], [-3.5, 0.36, 36.43], [-8.71, 7.59, 36.47], [-9.92, 9.32, 36.29], [-4.78, 6.96, 36.3], [-0.85, 1.45, 36.24], [-6.09, 8.63, 36.2], [-3.23, 9.38, 35.18], [-3.31, 7.99, 35.12], [-8.45, 6.96, 35.27], [-8.4, 0.76, 35.19], [-0.49, 8.63, 34.41], [-5.56, 1.28, 34.61], [-1.68, 6.92, 34.3], [-6.84, 9.25, 34.26], [-2.94, 0.49, 34.08], [-8.19, 7.65, 34.13], [-0.23, 9.36, 33.23], [-0.24, 1.13, 33.29], [-6.07, 6.61, 33.22], [-5.92, 7.92, 32.8], [-4.88, 9.09, 31.24], [-0.04, 8.77, 32.04], [-6.24, 1.09, 32.4]], "largest_force_eV_per_A": 0.047}, "notes_on_the_results": {"warnings": ["InBO₃'s bare levels, and so the dipole, are those of its partly filled plane, and may be far from a real surface's. So may the line-up, where the crystals hardly bond.", "The joined cell has rearranged, moving an atom of Sr in SrCaSn by 4.9 Å and an atom of O in InBO₃ by 1.9 Å, and another search could end elsewhere.", "Alone, the slab of InBO₃ has rearranged, moving an atom of O by 2.1 Å. Its bare levels are that slab's, and the work is measured against it."]}, "run_times": ["structure search with the learned potential PET-MAD and D3 (252 atoms): 1,099 s on 16 vCPUs (AMD EPYC).", "r²SCAN+rVV10 potentials and edges of a bulk crystal in our DFT code, 2 runs (10 to 12 atoms): 7 to 11 s each on 16 vCPUs (AMD EPYC, Intel Xeon).", "HSE06 band edges of a bulk crystal in our DFT code, 2 runs (10 to 12 atoms): 9 to 14 s each on 16 vCPUs (AMD EPYC, Intel Xeon).", "r²SCAN+rVV10 relaxation of a slab in our DFT code, 3 runs (72 to 252 atoms): 93 to 1,794 s each on 16 vCPUs (Intel Xeon).", "r²SCAN+rVV10 single point of a slab in our DFT code, 3 runs (72 to 252 atoms): 61 to 648 s each on 16 vCPUs (Intel Xeon)."]}